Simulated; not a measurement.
{"material": "R-3c LaAlO₃(11-20) on P-4m2 AlInAs₂(100) [zincblende (110)]", "family": "junctions of semiconductors and insulators", "design": {"substrate": "AlInAs2", "film": "LaAlO3", "fit": 1}, "method": "One abrupt interface between two stoichiometric slabs in vacuum, at 0 K, with the film strained to the substrate. Indices are on the axes of each space group's standard setting. Each crystal was relaxed beforehand in r²SCAN+rVV10 in VASP. The learned potential PET-MAD ranked its faces and endings, and with D3 chose the arrangement, and but for magnetic metals and some other magnets set the film's thinning and inner displacements and each slab's far face, which DFT holds as they are. r²SCAN+rVV10 in our DFT code (PAW, 480 eV, dipole correction) relaxed up to 6 Å on each side of the interface, and the same atoms of each slab alone, for up to three pairs of endings. The values are those of the pair with the highest work of separation less the cost of its two cuts, which is the potential's less what the bare slabs gain in DFT. Band edges are those of the unstrained bulk crystals in HSE06, plus any spin–orbit shift from r²SCAN in VASP, lined up by the atoms' potentials in each slab's middle, and followed to the interface along any field there.", "check_against_measurements": {"summary": "The valence offsets were compared with published measurements on 103 pairs, whatever face was measured, and the conduction offsets on 40, many of them derived from measured gaps. They were 0.91 and 0.93 eV off (root mean square). Half of the valence offsets were within 0.38 eV, but 19 missed by over 1 eV, and the worst by 3.9 eV. Sorted afterwards, those with a face that is said to be made neutral by a partly filled plane, or with a warning of a field, did no better than predicting no change, and those with a gap of over 6 eV were about 1.2 eV off. The work and the dipole are unchecked. About a fifth of the library was added after this comparison: most of its magnets, ordered alloys and semimetals, every crystal of over 24 atoms, and those with Pr, Nd or a noble gas.", "properties": {"valence offset": {"bar": "missed, with a mean error in a change of 0.92 eV, against a bar of 0.35 and 1.76 for predicting no change", "least_change_taken_as_resolved": "0.95 eV"}, "conduction offset": {"bar": "missed, with a mean error in a change of 0.70 eV, against a bar of 0.35 and 1.42 for predicting no change", "least_change_taken_as_resolved": "0.95 eV"}}}, "warnings": ["Under this face, AlInAs₂'s ordered cell has planes with unlike shares of In and Al, where a random alloy's are alike. So its bare levels and the values belong to this ordering and ending, and needn't be the alloy's.", "AlInAs₂ is a small ordered cell, which stands for a crystal whose mixed atoms are usually disordered. Its gap and band edges may differ from a random one's by a few tenths of an eV.", "Nothing tests how far the two crystals would react in time, or whether this interface could be grown. Other faces, endings or oxygen contents can give very different values."], "caution": "Some of these results are doubtful; see the notes after them.", "substrate": {"formula": "AlInAs2", "space_group": "P-4m2", "lattice_lengths_A": [4.14, 4.14, 5.898], "face": "(100)", "cells_in_the_ending": 1, "outer_planes_before_relaxing": "AlAs, InAs at 2.1 Å", "on_the_relaxed_bare_face": "each element's outermost atom lies at a depth of 0.0 Å for As, 0.8 Å for Al and 2.2 Å for In", "hse06_gap_eV": 1.4, "r2scan_rvv10_gap_without_spin_orbit_coupling_eV": 1.22, "spin_orbit_coupling_included": true, "bare_ionisation_energy_eV": 5.44, "bare_electron_affinity_eV": 4.05}, "film": {"formula": "LaAlO3", "space_group": "R-3c", "lattice_lengths_A": [5.35, 5.35, 13.066], "face": "(11-20)", "cells_in_the_ending": 1, "outer_planes_before_relaxing": "O₂, La₂Al₂O at 1.2 Å, O at 1.4 Å, O₄ at 2.6 Å (the cut goes through a plane of O₄, and leaves it partly filled, with O₂)", "on_the_relaxed_bare_face": "each element's outermost atom lies at a depth of 0.0 Å for O, 0.9 Å for La and 1.2 Å for Al", "note": "The lattice lengths are the unstrained crystal's, and the bare levels the strained film's.", "hse06_gap_eV": 5.24, "r2scan_rvv10_gap_without_spin_orbit_coupling_eV": 4.34, "spin_orbit_coupling_included": true, "bare_ionisation_energy_eV": 7.81, "bare_electron_affinity_eV": 2.56}, "fit": "2 cells of LaAlO₃(11-20) on 3 of AlInAs₂(100), with [2-201] along [011], in 73.3 Å² and 212 atoms; the film is strained by −4.5% and −5.0% in the plane and +2.8% along its normal", "values": {"valence_offset_eV": -3.45, "conduction_offset_eV": 0.39, "work_of_separation_J_per_m2": 1.2, "shortest_distance_across_A": 1.79, "interface_dipole_eV": -1.09, "alignment": "straddling (type I), with the lower conduction edge in AlInAs₂ and the higher valence edge in AlInAs₂"}, "standard_errors": {}, "definitions": {"valence_offset_eV": "The film's valence edge less the substrate's.", "conduction_offset_eV": "The film's conduction edge less the substrate's.", "work_of_separation_J_per_m2": "The energy to part the interface into two relaxed slabs, with the film still strained.", "shortest_distance_across_A": "The shortest distance between an atom of the substrate and one of the film.", "interface_dipole_eV": "How far joining raises the film's levels against the substrate's, from where a common vacuum level puts them."}, "search": ["the learned potential PET-MAD, with D3's dispersion, relaxed 64 placings of 6 pairs of endings, and has a work of separation of 1.30 J/m² for this one", "AlInAs₂ ends, before relaxing and in one cell of its face, in AlAs, InAs at 2.1 Å", "LaAlO₃ ends, before relaxing and in one cell of its face, in O₂, La₂Al₂O at 1.2 Å, O at 1.4 Å, O₄ at 2.6 Å (the cut goes through a plane of O₄, and leaves it partly filled, with O₂)", "AlInAs₂'s indices are on its ordered cell's axes, and its (100) is the (110) face of its parent zincblende"], "other_endings": ["in the same DFT with LaAlO₃ ending in O₂, La₂Al₂O at 1.4 Å, O at 1.6 Å, O₄ at 2.8 Å (the cut goes through a plane of O₄, and leaves it partly filled, with O₂), which ranks 0.04 J/m² behind: valence offset −3.36 eV, conduction offset +0.48 eV, dipole −0.96 eV and work of separation 1.20 J/m², with a bare ionisation energy of 7.85 eV for LaAlO₃ and O–Al nearest across (its joined cell's furthest atom, of O, moved 0.67 Å)", "in the same DFT with LaAlO₃ ending in O₂, La₂Al₂O at 1.4 Å, O at 1.6 Å, O₄ at 2.8 Å (the cut goes through a plane of O₄, and leaves it partly filled, with O₂), which ranks 0.40 J/m² behind: valence offset −2.91 eV, conduction offset +0.93 eV, dipole −0.72 eV and work of separation 0.88 J/m², with a bare ionisation energy of 7.64 eV for LaAlO₃ and O–Al nearest across (its joined cell's furthest atom, of Al, moved 0.84 Å)"], "bonding": "shortest distance across 1.79 Å (O–Al, the film's atom first); contacts within 1.17 times their covalent radii and 0.7 Å of both atoms' shortest: O–Al 5.5 per nm² at 1.79–2.00 Å, La–As 6.8 per nm² at 2.95–3.51 Å", "structure": {"cell_A": [[4.14, 5.898, 0.0], [-8.28, 5.898, 0.0], [0.0, 0.0, 57.6]], "symbols": "In As Al As In As Al As In As Al As In As Al As In As Al As In As Al As In As Al As In As Al As In As Al As In As Al As In As Al As In As Al As In As Al As In As Al As In As Al As In As Al As In As Al As In As Al As O O O La La Al Al O O O O O O La La Al Al O O O O O O La La Al Al O O O O O O La La Al Al O O O O O O La La Al Al O O O O O O La La Al Al O O O O O O La La Al Al O O O O O O La La Al Al O O O O O O La La Al Al O O O O O O La La Al Al O O O O O O La La Al Al O O O O O O La La Al Al O O O O O O La La Al Al O O O O O O La La Al Al O O O", "substrate_atoms": 72, "positions_from_the_learned_potential_A": [[-4.14, 5.46, 7.88], [-2.07, 9.97, 7.22], [-2.07, 8.85, 9.4], [-4.14, 7.5, 9.47], [-4.14, 5.88, 11.56], [-2.07, 10.16, 11.53], [-2.07, 8.85, 13.61], [-4.14, 7.5, 13.61], [-4.14, 5.9, 15.68], [-2.07, 10.2, 15.68], [-2.07, 8.85, 17.75], [-4.14, 7.5, 17.75], [-4.14, 5.9, 19.82], [-2.07, 10.2, 19.82], [-2.07, 8.85, 21.89], [-4.14, 7.5, 21.89], [-4.14, 5.9, 23.96], [-2.07, 10.2, 23.96], [-2.04, 8.77, 25.95], [-4.13, 7.47, 26.07], [-4.0, 5.82, 28.14], [-6.2, 4.42, 27.81], [-2.19, 9.08, 29.83], [-4.05, 7.47, 30.2], [-4.14, 11.36, 7.88], [2.07, 4.08, 7.22], [-6.21, 8.85, 9.4], [0.0, 1.6, 9.47], [-4.14, 11.78, 11.56], [2.07, 4.27, 11.53], [2.07, 2.95, 13.61], [0.0, 1.6, 13.61], [0.0, 0.0, 15.68], [2.07, 4.3, 15.68], [2.07, 2.95, 17.75], [0.0, 1.6, 17.75], [0.0, 0.0, 19.82], [2.07, 4.3, 19.82], [2.07, 2.95, 21.89], [0.0, 1.6, 21.89], [0.0, 0.0, 23.96], [2.07, 4.3, 23.96], [2.05, 2.93, 26.02], [-0.05, 1.68, 25.91], [4.03, 5.8, 27.77], [1.97, 4.29, 28.07], [-6.21, 8.52, 29.88], [0.19, 1.17, 29.92], [-0.0, 5.46, 7.88], [-2.07, 4.08, 7.22], [-2.07, 2.95, 9.4], [0.0, 7.5, 9.47], [0.0, 5.88, 11.56], [-2.07, 4.27, 11.53], [-2.07, 2.95, 13.61], [0.0, 7.5, 13.61], [-0.0, 5.9, 15.68], [-2.07, 4.3, 15.68], [-2.07, 2.95, 17.75], [0.0, 7.5, 17.75], [-0.0, 5.9, 19.82], [-2.07, 4.3, 19.82], [-2.07, 2.95, 21.89], [0.0, 7.5, 21.89], [-0.0, 5.9, 23.96], [-2.07, 4.3, 23.96], [-2.09, 3.03, 26.12], [0.03, 7.47, 26.08], [-0.08, 5.97, 28.28], [-1.98, 4.18, 28.33], [-1.92, 2.39, 30.38], [-0.15, 7.82, 30.22], [-3.86, 6.79, 50.38], [-0.19, 8.72, 50.38], [0.05, 6.28, 49.55], [-2.02, 7.76, 49.44], [-4.1, 4.81, 49.3], [0.91, 7.84, 49.2], [-0.82, 4.72, 49.2], [-2.03, 3.33, 49.26], [-2.02, 5.66, 48.08], [-2.02, 9.86, 48.08], [0.07, 8.35, 47.71], [-4.12, 7.16, 47.71], [-4.09, 4.81, 46.68], [-2.03, 3.33, 46.53], [0.04, 6.28, 46.45], [-3.06, 6.28, 46.53], [-0.99, 9.23, 46.53], [-2.03, 7.75, 46.34], [-2.02, 10.09, 45.22], [-2.03, 5.42, 45.22], [-4.1, 6.89, 45.06], [0.05, 8.63, 45.06], [0.04, 6.28, 43.95], [-2.03, 7.76, 43.8], [-4.1, 4.81, 43.74], [1.08, 7.76, 43.77], [-0.99, 4.81, 43.77], [-2.03, 3.33, 43.58], [-2.0, 5.66, 42.44], [-2.06, 9.85, 42.44], [0.01, 8.38, 42.35], [-4.06, 7.14, 42.35], [-4.1, 4.81, 41.2], [-2.03, 3.33, 41.05], [0.04, 6.28, 40.99], [-3.06, 6.28, 41.02], [-0.99, 9.23, 41.02], [-2.03, 7.76, 40.83], [-2.0, 10.09, 39.69], [-2.06, 5.43, 39.69], [-4.13, 6.9, 39.6], [0.08, 8.61, 39.6], [0.04, 6.28, 38.45], [-2.03, 7.76, 38.3], [-4.1, 4.81, 38.24], [1.08, 7.76, 38.27], [-0.99, 4.81, 38.27], [-2.03, 3.33, 38.08], [-2.0, 5.68, 36.96], [-2.07, 9.82, 36.93], [0.03, 8.37, 36.8], [-4.06, 7.16, 36.8], [-4.13, 4.82, 35.76], [-2.05, 3.33, 35.63], [0.02, 6.27, 35.56], [-3.07, 6.26, 35.47], [-0.98, 9.25, 35.46], [-1.98, 7.73, 35.27], [-2.01, 10.1, 34.22], [-2.08, 5.28, 34.32], [-4.06, 6.87, 33.92], [0.1, 8.76, 33.88], [0.03, 6.23, 33.08], [-2.02, 7.74, 32.73], [-4.1, 4.87, 32.26], [-2.95, 10.68, 32.82], [-1.14, 4.85, 32.88], [-6.18, 6.32, 32.6], [-2.14, 5.73, 31.71], [-2.09, 9.92, 31.41], [0.28, 3.84, 50.38], [3.95, 5.77, 50.38], [-4.09, 9.23, 49.55], [2.12, 4.81, 49.44], [0.04, 1.86, 49.3], [-3.23, 10.79, 49.2], [-4.96, 7.67, 49.2], [-6.17, 6.28, 49.26], [-6.16, 8.61, 48.08], [2.12, 6.91, 48.08], [-4.07, 11.3, 47.71], [0.02, 4.21, 47.71], [0.05, 1.86, 46.68], [-6.17, 6.28, 46.53], [-4.1, 9.23, 46.45], [1.08, 3.33, 46.53], [3.15, 6.28, 46.53], [2.11, 4.81, 46.34], [2.12, 7.14, 45.22], [-6.17, 8.37, 45.22], [0.04, 3.94, 45.06], [-4.09, 11.57, 45.06], [-4.1, 9.23, 43.95], [2.11, 4.81, 43.8], [0.04, 1.86, 43.74], [-3.06, 10.7, 43.77], [-5.13, 7.76, 43.77], [-6.17, 6.28, 43.58], [-6.14, 8.61, 42.44], [2.08, 6.9, 42.44], [-4.13, 11.32, 42.35], [0.08, 4.19, 42.35], [0.04, 1.86, 41.2], [-6.17, 6.28, 41.05], [-4.1, 9.23, 40.99], [1.08, 3.33, 41.02], [3.15, 6.28, 41.02], [2.11, 4.81, 40.83], [2.14, 7.14, 39.69], [-6.2, 8.37, 39.69], [0.01, 3.95, 39.6], [-4.06, 11.56, 39.6], [-4.1, 9.23, 38.45], [2.11, 4.81, 38.3], [0.04, 1.86, 38.24], [-3.06, 10.7, 38.27], [-5.13, 7.76, 38.27], [-6.17, 6.28, 38.08], [-6.14, 8.62, 36.95], [2.1, 6.9, 36.97], [-4.12, 11.32, 36.82], [0.06, 4.18, 36.83], [0.06, 1.84, 35.69], [-6.14, 6.28, 35.54], [-4.08, 9.24, 35.5], [1.09, 3.32, 35.52], [3.14, 6.29, 35.54], [2.08, 4.83, 35.34], [2.12, 7.22, 34.28], [-6.13, 8.38, 34.27], [0.0, 3.88, 33.97], [-4.11, 11.55, 34.03], [-4.11, 9.29, 32.88], [2.11, 4.88, 32.85], [0.08, 1.81, 32.78], [1.1, 7.69, 32.82], [-5.19, 7.83, 32.77], [-1.89, 3.27, 32.15], [1.89, 2.97, 31.64], [2.16, 6.81, 31.66]], "relaxed_positions_A": [[-4.14, 5.46, 7.88], [-2.07, 9.97, 7.22], [-2.07, 8.85, 9.4], [-4.14, 7.5, 9.47], [-4.14, 5.88, 11.56], [-2.07, 10.16, 11.53], [-2.07, 8.85, 13.61], [-4.14, 7.5, 13.61], [-4.14, 5.9, 15.68], [-2.07, 10.2, 15.68], [-2.07, 8.85, 17.75], [-4.14, 7.5, 17.75], [-4.14, 5.9, 19.82], [-2.07, 10.2, 19.82], [-2.07, 8.85, 21.89], [-4.14, 7.5, 21.89], [-4.14, 5.9, 23.96], [-2.07, 10.2, 23.96], [-2.03, 8.78, 25.96], [-4.13, 7.47, 26.08], [-3.99, 5.81, 28.14], [-6.22, 4.43, 27.82], [-2.21, 9.11, 29.85], [-4.05, 7.46, 30.21], [-4.14, 11.36, 7.88], [2.07, 4.08, 7.22], [-6.21, 8.85, 9.4], [0.0, 1.6, 9.47], [-4.14, 11.78, 11.56], [2.07, 4.27, 11.53], [2.07, 2.95, 13.61], [0.0, 1.6, 13.61], [0.0, 0.0, 15.68], [2.07, 4.3, 15.68], [2.07, 2.95, 17.75], [0.0, 1.6, 17.75], [0.0, 0.0, 19.82], [2.07, 4.3, 19.82], [2.07, 2.95, 21.89], [0.0, 1.6, 21.89], [0.0, 0.0, 23.96], [2.07, 4.3, 23.96], [2.06, 2.95, 26.04], [-0.04, 1.69, 25.9], [4.03, 5.82, 27.75], [1.97, 4.31, 28.1], [-6.19, 8.51, 29.88], [0.2, 1.18, 29.92], [-0.0, 5.46, 7.88], [-2.07, 4.08, 7.22], [-2.07, 2.95, 9.4], [0.0, 7.5, 9.47], [0.0, 5.88, 11.56], [-2.07, 4.27, 11.53], [-2.07, 2.95, 13.61], [0.0, 7.5, 13.61], [0.0, 5.9, 15.68], [-2.07, 4.3, 15.68], [-2.07, 2.95, 17.75], [0.0, 7.5, 17.75], [0.0, 5.9, 19.82], [-2.07, 4.3, 19.82], [-2.07, 2.95, 21.89], [0.0, 7.5, 21.89], [0.0, 5.9, 23.96], [-2.07, 4.3, 23.96], [-2.09, 3.03, 26.11], [0.04, 7.46, 26.1], [-0.09, 5.97, 28.29], [-1.98, 4.16, 28.34], [-1.9, 2.36, 30.4], [-0.14, 7.87, 30.22], [-3.86, 6.78, 50.42], [-0.18, 8.71, 50.42], [0.05, 6.27, 49.59], [-2.02, 7.75, 49.48], [-4.09, 4.8, 49.34], [0.91, 7.83, 49.24], [-0.82, 4.71, 49.24], [-2.02, 3.32, 49.3], [-2.02, 5.65, 48.12], [-2.02, 9.85, 48.12], [0.07, 8.34, 47.75], [-4.12, 7.15, 47.75], [-4.09, 4.8, 46.72], [-2.02, 3.32, 46.57], [0.05, 6.27, 46.49], [-3.05, 6.27, 46.57], [-0.99, 9.22, 46.57], [-2.02, 7.75, 46.38], [-2.02, 10.08, 45.26], [-2.03, 5.41, 45.26], [-4.1, 6.88, 45.1], [0.05, 8.62, 45.1], [0.05, 6.27, 43.99], [-2.02, 7.75, 43.84], [-4.09, 4.8, 43.78], [1.08, 7.75, 43.81], [-0.99, 4.8, 43.81], [-2.02, 3.32, 43.62], [-1.99, 5.65, 42.48], [-2.05, 9.84, 42.48], [0.02, 8.37, 42.39], [-4.06, 7.13, 42.39], [-4.09, 4.8, 41.24], [-2.02, 3.32, 41.09], [0.05, 6.27, 41.03], [-3.06, 6.27, 41.06], [-0.99, 9.22, 41.06], [-2.02, 7.75, 40.87], [-1.99, 10.08, 39.73], [-2.05, 5.42, 39.73], [-4.12, 6.89, 39.64], [0.08, 8.6, 39.64], [0.05, 6.27, 38.49], [-2.02, 7.75, 38.34], [-4.09, 4.8, 38.28], [1.08, 7.75, 38.31], [-0.99, 4.8, 38.31], [-2.02, 3.32, 38.12], [-2.0, 5.67, 37.0], [-2.06, 9.8, 36.98], [0.03, 8.35, 36.84], [-4.06, 7.16, 36.83], [-4.12, 4.81, 35.81], [-2.05, 3.32, 35.64], [0.02, 6.26, 35.57], [-3.07, 6.26, 35.5], [-0.97, 9.24, 35.49], [-1.98, 7.72, 35.29], [-2.01, 10.09, 34.26], [-2.08, 5.28, 34.34], [-4.07, 6.87, 33.98], [0.12, 8.75, 33.92], [0.03, 6.22, 33.09], [-2.03, 7.73, 32.74], [-4.1, 4.85, 32.24], [-2.95, 10.67, 32.86], [-1.14, 4.84, 32.9], [-6.17, 6.3, 32.65], [-2.13, 5.72, 31.73], [-2.11, 9.91, 31.44], [0.28, 3.83, 50.42], [3.96, 5.77, 50.42], [-4.09, 9.22, 49.59], [2.12, 4.8, 49.48], [0.05, 1.85, 49.34], [-3.23, 10.78, 49.24], [-4.96, 7.66, 49.24], [-6.16, 6.27, 49.3], [-6.16, 8.6, 48.12], [2.12, 6.9, 48.12], [-4.07, 11.29, 47.75], [0.02, 4.2, 47.75], [0.05, 1.85, 46.72], [-6.16, 6.27, 46.57], [-4.09, 9.22, 46.49], [1.09, 3.32, 46.57], [3.15, 6.27, 46.57], [2.12, 4.8, 46.38], [2.12, 7.13, 45.26], [-6.17, 8.36, 45.26], [0.04, 3.93, 45.1], [-4.09, 11.56, 45.1], [-4.09, 9.22, 43.99], [2.12, 4.8, 43.84], [0.05, 1.85, 43.78], [-3.06, 10.7, 43.81], [-5.13, 7.75, 43.81], [-6.16, 6.27, 43.62], [-6.13, 8.6, 42.48], [2.09, 6.89, 42.48], [-4.12, 11.32, 42.39], [0.08, 4.18, 42.39], [0.05, 1.85, 41.24], [-6.16, 6.27, 41.09], [-4.09, 9.22, 41.03], [1.08, 3.32, 41.06], [3.15, 6.27, 41.06], [2.12, 4.8, 40.87], [2.15, 7.13, 39.73], [-6.19, 8.37, 39.73], [0.02, 3.94, 39.64], [-4.06, 11.55, 39.64], [-4.09, 9.22, 38.49], [2.12, 4.8, 38.34], [0.05, 1.85, 38.28], [-3.06, 10.7, 38.31], [-5.13, 7.75, 38.31], [-6.16, 6.27, 38.12], [-6.14, 8.62, 37.0], [2.1, 6.88, 37.01], [-4.12, 11.3, 36.86], [0.06, 4.18, 36.87], [0.06, 1.84, 35.74], [-6.13, 6.27, 35.54], [-4.08, 9.22, 35.52], [1.09, 3.31, 35.56], [3.14, 6.29, 35.57], [2.08, 4.82, 35.36], [2.12, 7.21, 34.31], [-6.14, 8.37, 34.3], [-0.01, 3.88, 34.02], [-4.1, 11.55, 34.06], [-4.12, 9.29, 32.93], [2.11, 4.86, 32.86], [0.07, 1.81, 32.8], [1.1, 7.69, 32.84], [-5.19, 7.82, 32.79], [-1.89, 3.28, 32.17], [1.91, 2.96, 31.65], [2.16, 6.81, 31.68]], "largest_force_eV_per_A": 0.038}, "notes_on_the_results": {"warnings": ["In the slab of LaAlO₃, the elements' potentials have shifted from the bulk's by amounts that differ by 0.52 eV, and their mean places its edges.", "LaAlO₃'s bare levels, and so the dipole, are those of its partly filled plane, and may be far from a real surface's. So may the line-up, where the crystals hardly bond."]}, "run_times": ["structure search with the learned potential PET-MAD and D3 (212 atoms): 1,223 s on 16 vCPUs (AMD EPYC).", "r²SCAN+rVV10 potentials and edges of a bulk crystal in our DFT code, 2 runs (4 to 10 atoms): 4 to 9 s each on 16 vCPUs (AMD EPYC, Intel Xeon).", "HSE06 band edges of a bulk crystal in our DFT code, 2 runs (4 to 10 atoms): 6 to 7 s each on 16 vCPUs (AMD EPYC).", "r²SCAN+rVV10 relaxation of a slab in our DFT code, 7 runs (72 to 212 atoms): 71 to 688 s each on 16 vCPUs (AMD EPYC).", "r²SCAN+rVV10 single point of a slab in our DFT code, 7 runs (72 to 212 atoms): 62 to 368 s each on 16 vCPUs (AMD EPYC, Intel Xeon)."]}